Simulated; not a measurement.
{"material": "F-43m AlAs(111)A on R-3m CdCl₂(0001)", "family": "junctions of semiconductors and insulators", "design": {"substrate": "CdCl2", "film": "AlAs", "fit": 1}, "method": "One abrupt interface between two stoichiometric slabs in vacuum, at 0 K, with the film strained to the substrate. Indices are on the axes of each space group's standard setting. Each crystal was relaxed beforehand in r²SCAN+rVV10 in VASP. The learned potential PET-MAD ranked its faces and endings, and with D3 chose the arrangement, and but for magnetic metals and some other magnets set the film's thinning and inner displacements and each slab's far face, which DFT holds as they are. r²SCAN+rVV10 in our DFT code (PAW, 480 eV, dipole correction) relaxed up to 6 Å on each side of the interface, and the same atoms of each slab alone, for up to three pairs of endings. The values are those of the pair with the highest work of separation less the cost of its two cuts, which is the potential's less what the bare slabs gain in DFT. Band edges are those of the unstrained bulk crystals in HSE06, plus any spin–orbit shift from r²SCAN in VASP, lined up by the atoms' potentials in each slab's middle, and followed to the interface along any field there.", "check_against_measurements": {"summary": "The valence offsets were compared with published measurements on 103 pairs, whatever face was measured, and the conduction offsets on 40, many of them derived from measured gaps. They were 0.91 and 0.93 eV off (root mean square). Half of the valence offsets were within 0.38 eV, but 19 missed by over 1 eV, and the worst by 3.9 eV. Sorted afterwards, those with a face that is said to be made neutral by a partly filled plane, or with a warning of a field, did no better than predicting no change, and those with a gap of over 6 eV were about 1.2 eV off. The work and the dipole are unchecked. About a fifth of the library was added after this comparison: most of its magnets, ordered alloys and semimetals, every crystal of over 24 atoms, and those with Pr, Nd or a noble gas.", "properties": {"valence offset": {"bar": "missed, with a mean error in a change of 0.92 eV, against a bar of 0.35 and 1.76 for predicting no change", "least_change_taken_as_resolved": "0.95 eV"}, "conduction offset": {"bar": "missed, with a mean error in a change of 0.70 eV, against a bar of 0.35 and 1.42 for predicting no change", "least_change_taken_as_resolved": "0.95 eV"}}}, "known_limit": "Our DFT code often warns that a k-mesh, which is shifted off Γ, lacks the crystal's symmetry. For 107 bulk crystals with that warning, the HSE06 gaps were within 0.1 eV of VASP's. Its effect on the slabs is untested.", "warnings": ["Nothing tests how far the two crystals would react in time, or whether this interface could be grown. Other faces, endings or oxygen contents can give very different values."], "caution": "Some of these results are doubtful; see the notes after them.", "substrate": {"formula": "CdCl2", "space_group": "R-3m", "lattice_lengths_A": [3.84, 3.84, 17.376], "face": "(0001)", "cells_in_the_ending": 1, "outer_planes_before_relaxing": "Cl, Cd at 1.4 Å, Cl at 2.9 Å", "on_the_relaxed_bare_face": "each element's outermost atom lies at a depth of 0.0 Å for Cl and 1.4 Å for Cd", "hse06_gap_eV": 4.86, "r2scan_rvv10_gap_without_spin_orbit_coupling_eV": 4.06, "spin_orbit_coupling_included": true, "bare_ionisation_energy_eV": 8.77, "bare_electron_affinity_eV": 3.91}, "film": {"formula": "AlAs", "space_group": "F-43m", "lattice_lengths_A": [5.667, 5.667, 5.667], "face": "(111)A", "cells_in_the_ending": 4, "outer_planes_before_relaxing": "Al₃, As₄ at 0.8 Å", "on_the_relaxed_bare_face": "each element's outermost atom lies at a depth of 0.0 Å for Al and 0.0 Å for As", "note": "The lattice lengths are the unstrained crystal's, and the bare levels the strained film's.", "hse06_gap_eV": 1.98, "r2scan_rvv10_gap_without_spin_orbit_coupling_eV": 1.76, "spin_orbit_coupling_included": true, "bare_ionisation_energy_eV": 4.72, "bare_electron_affinity_eV": 2.74}, "fit": "4 cells of AlAs(111)A on 4 of CdCl₂(0001), with [10-1] along [1-210], in 51.1 Å² and 104 atoms; the film is strained by −4.2% and −4.2% in the plane and +2.2% along its normal", "values": {"valence_offset_eV": 4.3, "conduction_offset_eV": 1.42, "work_of_separation_J_per_m2": 0.28, "shortest_distance_across_A": 3.03, "interface_dipole_eV": 0.25, "alignment": "staggered (type II), with the lower conduction edge in CdCl₂ and the higher valence edge in AlAs"}, "standard_errors": {}, "definitions": {"valence_offset_eV": "The film's valence edge less the substrate's.", "conduction_offset_eV": "The film's conduction edge less the substrate's.", "work_of_separation_J_per_m2": "The energy to part the interface into two relaxed slabs, with the film still strained.", "shortest_distance_across_A": "The shortest distance between an atom of the substrate and one of the film.", "interface_dipole_eV": "How far joining raises the film's levels against the substrate's, from where a common vacuum level puts them."}, "search": ["the learned potential PET-MAD, with D3's dispersion, relaxed 32 placings of 2 pairs of endings, and has a work of separation of 0.42 J/m² for this one", "CdCl₂ ends, before relaxing and in one cell of its face, in Cl, Cd at 1.4 Å, Cl at 2.9 Å", "AlAs(111)A is made neutral by a partly filled outer plane, and ends, before relaxing and in 4 cells of its face, in Al₃, As₄ at 0.8 Å"], "other_endings": ["in the same DFT with AlAs ending in As, Al₄ at 2.5 Å, which ranks 0.29 J/m² behind: valence offset +2.96 eV, conduction offset +0.07 eV, dipole +0.01 eV and work of separation 0.12 J/m², with a bare ionisation energy of 5.82 eV for AlAs and As–Cl nearest across (its joined cell's furthest atom, of As, moved 2.29 Å; less sure, for states deep in a bare slab's gap, a rearranged joined cell and a rearranged bare slab)"], "bonding": "shortest distance across 3.03 Å (Al–Cl, the film's atom first); contacts within 1.17 times their covalent radii and 0.7 Å of both atoms' shortest: none", "structure": {"cell_A": [[7.68, 0.0, 0.0], [-3.84, 6.651, 0.0], [0.0, 0.0, 57.6]], "symbols": "Cl Cd Cl Cl Cd Cl Cl Cd Cl Cl Cd Cl Cl Cd Cl Cl Cd Cl Cl Cd Cl Cl Cd Cl Cl Cd Cl Cl Cd Cl Cl Cd Cl Cl Cd Cl Cl Cd Cl Cl Cd Cl Cl Cd Cl Cl Cd Cl Al As As As As Al Al Al Al As As As As Al Al Al Al As As As As Al Al Al Al As As As As Al Al Al Al As As As As Al Al Al Al As As As As Al Al Al Al As As As As Al Al Al", "substrate_atoms": 48, "positions_from_the_learned_potential_A": [[1.92, 1.11, 6.56], [1.92, 3.32, 8.0], [-0.0, 2.22, 9.44], [1.92, 3.33, 12.4], [-0.0, 2.22, 13.84], [1.92, 1.11, 15.28], [-0.0, 2.22, 18.19], [1.92, 1.11, 19.63], [1.92, 3.33, 21.07], [1.94, 1.1, 23.98], [0.01, 0.03, 25.38], [0.01, 2.22, 26.79], [-0.0, 4.43, 6.56], [-0.0, 6.65, 8.0], [-1.92, 5.54, 9.44], [-0.0, 6.65, 12.4], [-1.92, 5.54, 13.84], [-0.0, 4.43, 15.28], [-1.92, 5.54, 18.19], [-0.0, 4.43, 19.63], [-0.0, 6.65, 21.07], [0.0, 4.45, 23.97], [-1.89, 3.31, 25.38], [-1.91, 5.56, 26.87], [5.76, 1.11, 6.56], [5.76, 3.32, 8.0], [3.84, 2.22, 9.44], [5.76, 3.33, 12.4], [3.84, 2.22, 13.84], [5.76, 1.11, 15.28], [3.84, 2.22, 18.19], [5.76, 1.11, 19.63], [5.76, 3.33, 21.07], [5.75, 1.1, 23.98], [3.85, 0.0, 25.36], [3.85, 2.22, 26.87], [3.84, 4.43, 6.56], [3.84, 6.65, 8.0], [1.92, 5.54, 9.44], [3.84, 6.65, 12.4], [1.92, 5.54, 13.84], [3.84, 4.43, 15.28], [1.92, 5.54, 18.19], [3.84, 4.43, 19.63], [3.84, 6.65, 21.07], [3.85, 4.43, 24.03], [1.9, 3.32, 25.37], [1.92, 5.55, 26.86], [5.75, 3.33, 51.04], [3.91, 4.4, 49.98], [1.92, 1.11, 50.25], [-0.08, 4.39, 49.99], [5.76, 1.2, 49.98], [0.15, 2.13, 49.04], [1.91, 5.55, 49.36], [3.69, 2.13, 49.04], [-1.92, 5.71, 49.04], [-1.91, 5.55, 46.62], [3.85, 2.22, 46.62], [1.93, 5.55, 46.81], [0.02, 2.22, 46.62], [1.93, 3.33, 45.78], [0.01, 0.0, 45.78], [-1.91, 3.33, 45.78], [3.85, 0.0, 45.78], [3.85, 0.0, 43.33], [-1.91, 3.33, 43.33], [0.01, 0.0, 43.33], [1.93, 3.33, 43.33], [3.85, 4.44, 42.43], [1.93, 1.11, 42.43], [0.01, 4.44, 42.43], [5.77, 1.11, 42.43], [5.77, 1.11, 39.99], [0.01, 4.44, 39.99], [1.93, 1.11, 39.99], [3.85, 4.44, 39.99], [-1.91, 5.55, 39.09], [3.85, 2.22, 39.09], [1.93, 5.55, 39.09], [0.01, 2.22, 39.09], [0.01, 2.22, 36.64], [1.93, 5.55, 36.64], [3.85, 2.22, 36.64], [-1.91, 5.55, 36.64], [3.85, 0.0, 35.74], [-1.91, 3.33, 35.74], [0.01, 0.0, 35.74], [1.93, 3.33, 35.74], [1.92, 3.33, 33.32], [0.02, 0.03, 33.32], [-1.89, 3.32, 33.32], [3.86, 0.01, 33.3], [5.77, 1.12, 32.36], [0.02, 4.44, 32.36], [1.94, 1.12, 32.36], [3.86, 4.44, 32.48], [3.85, 4.45, 30.02], [1.64, 1.29, 29.93], [0.01, 4.12, 29.93], [6.06, 1.29, 29.93], [1.79, 5.64, 29.7], [3.85, 2.07, 29.66], [-1.77, 5.64, 29.67]], "relaxed_positions_A": [[1.92, 1.11, 6.56], [1.92, 3.32, 8.0], [-0.0, 2.22, 9.44], [1.92, 3.33, 12.4], [0.0, 2.22, 13.84], [1.92, 1.11, 15.28], [0.0, 2.22, 18.19], [1.92, 1.11, 19.63], [1.92, 3.33, 21.07], [1.94, 1.11, 23.94], [0.01, 0.02, 25.38], [0.01, 2.22, 26.79], [-0.0, 4.43, 6.56], [-0.0, 6.65, 8.0], [-1.92, 5.54, 9.44], [0.0, 6.65, 12.4], [-1.92, 5.54, 13.84], [0.0, 4.43, 15.28], [-1.92, 5.54, 18.19], [0.0, 4.43, 19.63], [0.0, 6.65, 21.07], [0.01, 4.45, 23.94], [-1.9, 3.32, 25.38], [-1.9, 5.55, 26.82], [5.76, 1.11, 6.56], [5.76, 3.32, 8.0], [3.84, 2.22, 9.44], [5.76, 3.33, 12.4], [3.84, 2.22, 13.84], [5.76, 1.11, 15.28], [3.84, 2.22, 18.19], [5.76, 1.11, 19.63], [5.76, 3.33, 21.07], [5.76, 1.11, 23.94], [3.85, 0.0, 25.35], [3.85, 2.21, 26.82], [3.84, 4.43, 6.56], [3.84, 6.65, 8.0], [1.92, 5.54, 9.44], [3.84, 6.65, 12.4], [1.92, 5.54, 13.84], [3.84, 4.43, 15.28], [1.92, 5.54, 18.19], [3.84, 4.43, 19.63], [3.84, 6.65, 21.07], [3.85, 4.44, 23.98], [1.91, 3.32, 25.38], [1.92, 5.55, 26.82], [5.75, 3.33, 51.1], [3.91, 4.4, 50.04], [1.92, 1.11, 50.31], [-0.08, 4.39, 50.05], [5.76, 1.2, 50.05], [0.15, 2.14, 49.1], [1.91, 5.55, 49.42], [3.69, 2.14, 49.1], [-1.92, 5.72, 49.1], [-1.91, 5.56, 46.68], [3.85, 2.22, 46.68], [1.93, 5.55, 46.87], [0.02, 2.22, 46.68], [1.93, 3.33, 45.84], [0.01, 0.01, 45.84], [-1.91, 3.33, 45.84], [3.85, 0.01, 45.84], [3.85, 0.01, 43.39], [-1.91, 3.33, 43.39], [0.01, 0.01, 43.39], [1.93, 3.33, 43.39], [3.85, 4.44, 42.5], [1.93, 1.12, 42.5], [0.01, 4.44, 42.5], [5.77, 1.12, 42.5], [5.77, 1.12, 40.05], [0.01, 4.44, 40.05], [1.93, 1.12, 40.05], [3.85, 4.44, 40.05], [-1.91, 5.55, 39.15], [3.85, 2.23, 39.15], [1.93, 5.55, 39.15], [0.01, 2.23, 39.15], [0.01, 2.23, 36.71], [1.93, 5.55, 36.71], [3.85, 2.23, 36.71], [-1.91, 5.55, 36.71], [3.85, 0.01, 35.81], [-1.91, 3.33, 35.81], [0.01, 0.01, 35.81], [1.93, 3.33, 35.81], [1.92, 3.33, 33.37], [0.01, 0.02, 33.37], [-1.89, 3.33, 33.37], [3.85, 0.01, 33.34], [5.78, 1.12, 32.41], [0.01, 4.43, 32.41], [1.92, 1.12, 32.41], [3.85, 4.44, 32.52], [3.85, 4.44, 30.03], [1.63, 1.29, 29.96], [0.01, 4.1, 29.96], [6.06, 1.29, 29.95], [1.77, 5.64, 29.85], [3.85, 2.04, 29.85], [-1.75, 5.65, 29.85]], "largest_force_eV_per_A": 0.021}, "notes_on_the_results": {"warnings": ["Alone, the slab of AlAs has states deep in its gap, as a face that isn't fully reconstructed does. Its bare levels, the dipole and the work may therefore be far from a real surface's, and so may the line-up where the crystals hardly bond."]}, "run_times": ["structure search with the learned potential PET-MAD and D3 (104 atoms): 259 s on 16 vCPUs (AMD EPYC).", "r²SCAN+rVV10 potentials and edges of a bulk crystal in our DFT code, 2 runs (2 to 3 atoms): 4 to 5 s each on 16 vCPUs (AMD EPYC).", "HSE06 band edges of a bulk crystal in our DFT code, 2 runs (2 to 3 atoms): 5 to 6 s each on 16 vCPUs (AMD EPYC).", "r²SCAN+rVV10 relaxation of a slab in our DFT code, 5 runs (48 to 104 atoms): 39 to 716 s each on 16 vCPUs (AMD EPYC, Intel Xeon).", "r²SCAN+rVV10 single point of a slab in our DFT code, 5 runs (48 to 104 atoms): 21 to 138 s each on 16 vCPUs (AMD EPYC, Intel Xeon)."]}